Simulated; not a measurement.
{"material": "P4₂/mnm TaO₂(100) on Cmcm Ta₃N₅(110)", "family": "metals on semiconductors and insulators", "design": {"substrate": "Ta3N5", "film": "TaO2", "fit": 1}, "method": "One abrupt interface between two stoichiometric slabs in vacuum, at 0 K, with the film strained to the substrate. Indices are on the axes of each space group's standard setting. Each crystal was relaxed beforehand in r²SCAN+rVV10 in VASP. The learned potential PET-MAD ranked its faces and endings, and with D3 chose the arrangement, and but for magnetic metals and some other magnets set the film's thinning and inner displacements and each slab's far face, which DFT holds as they are. r²SCAN+rVV10 in our DFT code (PAW, 480 eV, dipole correction) relaxed up to 6 Å on each side of the interface, and the same atoms of each slab alone, for up to three pairs of endings. The values are those of the pair with the highest work of separation less the cost of its two cuts, which is the potential's less what the bare slabs gain in DFT. Band edges are those of the unstrained bulk crystals in HSE06, plus any spin–orbit shift from r²SCAN in VASP, lined up by the atoms' potentials in each slab's middle, and followed to the interface along any field there.", "check_against_measurements": {"summary": "The barriers were compared with published measurements on 249 pairs, whatever face was measured and with a pair's two barriers related by its measured gap, and were 0.45 eV off for electrons and 0.53 for holes (root mean square), with the largest misses on wide gaps. Their differences between two substrates under one metal beat predicting none, though for electrons only narrowly without the gaps of over 5 eV, but those between two metals on one substrate didn't: they were 0.44 eV off against 0.38, though 70% of those measured at 0.2 eV or more had the right sign. The works were compared with those of 62 pairs, mostly from liquid drops on ceramics or glass and then raised by 28% (the median by which the solid metals' calculated surface energies exceed their liquids' measured surface tensions), and were 0.76 J/m² too high on average, most of all on nitrides, SiC and diamond, and their differences were worse than predicting none (1.04 against 0.54 J/m²). The dipole is unchecked. Where two metals' barriers were calculated to differ by 0.65 eV or more, the measured difference was typically a third of that, so a ranking of metals is the calculation's, and may not hold in real contacts. The 25 electron barriers that were calculated at 0.6 eV or less, with 1.5 eV or more for holes, were 0.5 eV too low on average. About a fifth of the library was added after this comparison: most of its magnets, ordered alloys and semimetals, every crystal of over 24 atoms, and those with Pr, Nd or a noble gas. Eleven electron barriers with those metals, seven of them Cr's, were then 0.77 eV off, or 0.43 without Cr on BN, which was 2.2 eV too low. Three more were stopped unfinished.", "properties": {"electron barrier": {"bar": "missed, with an error in a change of substrate of 0.63 eV, against a bar of 0.40 and 1.31 for predicting no change", "least_change_taken_as_resolved": "0.65 eV"}, "hole barrier": {"bar": "missed, with an error in a change of substrate of 0.80 eV, against a bar of 0.40 and 1.71 for predicting no change", "least_change_taken_as_resolved": "0.8 eV"}}, "failed": {"a barrier's change between two metals on one substrate": "an error of 0.44 eV, against a bar of 0.40 and 0.38 for predicting no change", "work of separation": "an error in a change of 1.04 J/m², against a bar of 0.45 and 0.54 for predicting no change"}}, "known_limit": "Against measurements of liquid metals on crystals with a gap, this method's works of separation did worse than predicting no change. They are those of ideal, clean faces, and can be many times the measured ones, above all on diamond, SiC and nitrides. Our DFT code often warns that a k-mesh, which is shifted off Γ, lacks the crystal's symmetry. For 107 bulk crystals with that warning, the HSE06 gaps were within 0.1 eV of VASP's. Its effect on the slabs is untested.", "warnings": ["Nothing tests how far the two crystals would react in time, or whether this interface could be grown. Other faces, endings or oxygen contents can give very different values."], "caution": "Some of these results are doubtful; see the notes after them.", "substrate": {"formula": "Ta3N5", "space_group": "Cmcm", "lattice_lengths_A": [3.874, 10.24, 10.272], "face": "(110)", "cells_in_the_ending": 1, "outer_planes_before_relaxing": "N₃, Ta₃ at 0.6 Å, N₂ at 0.9 Å, N₂ at 1.3 Å", "on_the_relaxed_bare_face": "each element's outermost atom lies at a depth of 0.0 Å for N and 0.5 Å for Ta", "hse06_gap_eV": 2.24, "r2scan_rvv10_gap_without_spin_orbit_coupling_eV": 1.58, "spin_orbit_coupling_included": true, "bare_ionisation_energy_eV": 6.24, "bare_electron_affinity_eV": 4.01}, "film": {"formula": "TaO2", "space_group": "P4_2/mnm", "lattice_lengths_A": [4.948, 4.948, 2.853], "face": "(100)", "cells_in_the_ending": 1, "outer_planes_before_relaxing": "O, Ta at 1.1 Å, O at 2.1 Å, O at 2.5 Å", "on_the_relaxed_bare_face": "each element's outermost atom lies at a depth of 0.0 Å for O and 1.4 Å for Ta", "note": "The lattice lengths are the unstrained crystal's, and the bare levels the strained film's.", "bare_work_function_eV": 5.14}, "fit": "4 cells of TaO₂(100) on 1 of Ta₃N₅(110), with [001] along [1-10], in 56.2 Å² and 172 atoms; the film is strained by +3.8% and −4.1% in the plane and −0.5% along its normal", "values": {"electron_barrier_eV": 0.06, "hole_barrier_eV": 2.17, "work_of_separation_J_per_m2": 1.62, "shortest_distance_across_A": 2.0, "interface_dipole_eV": 1.07}, "standard_errors": {"electron_barrier_eV": 0.2, "hole_barrier_eV": 0.2, "interface_dipole_eV": 0.2}, "definitions": {"electron_barrier_eV": "The substrate's conduction edge less the Fermi level.", "hole_barrier_eV": "The Fermi level less the substrate's valence edge.", "work_of_separation_J_per_m2": "The energy to part the interface into two relaxed slabs, with the film still strained.", "shortest_distance_across_A": "The shortest distance between an atom of the substrate and one of the film.", "interface_dipole_eV": "How far joining raises the film's levels against the substrate's, from where a common vacuum level puts them.", "standard_errors": "Rough allowances for tied endings, a field in a slab, charge in r²SCAN's bands or a semimetal's gap on the k-mesh. They aren't statistical, and leave out the method's own error."}, "search": ["the learned potential PET-MAD, with D3's dispersion, relaxed 32 placings, and has a work of separation of 1.68 J/m² for this one", "Ta₃N₅ ends, before relaxing and in one cell of its face, in N₃, Ta₃ at 0.6 Å, N₂ at 0.9 Å, N₂ at 1.3 Å", "TaO₂ ends, before relaxing and in one cell of its face, in O, Ta at 1.1 Å, O at 2.1 Å, O at 2.5 Å"], "other_endings": [], "bonding": "shortest distance across 2.00 Å (O–Ta, the film's atom first); contacts within 1.17 times their covalent radii and 0.7 Å of both atoms' shortest: O–Ta 3.6 per nm² at 2.00–2.05 Å, Ta–N 5.3 per nm² at 2.02–2.48 Å", "structure": {"cell_A": [[5.474, 0.0, 0.0], [0.0, 10.272, 0.0], [0.0, 0.0, 50.4]], "symbols": "N N N Ta Ta Ta N N N N Ta Ta Ta N N N N N N Ta Ta Ta N N N N Ta Ta Ta N N N N N N Ta Ta Ta N N N N Ta Ta Ta N N N N N N Ta Ta Ta N N N N Ta Ta Ta N N N N N N Ta Ta Ta N N N N Ta Ta Ta N N N N N N Ta Ta Ta N N N N Ta Ta Ta N N N N N N Ta Ta Ta N N N N Ta Ta Ta N N N O Ta O O Ta O O Ta O O Ta O O Ta O O Ta O O Ta O O Ta O O Ta O O Ta O O Ta O O Ta O O Ta O O Ta O O Ta O O Ta O O Ta O O Ta O O Ta O O Ta O", "substrate_atoms": 112, "positions_from_the_learned_potential_A": [[0.02, 9.51, 6.54], [0.02, 5.9, 6.54], [0.72, 2.57, 6.84], [0.86, 7.7, 7.07], [1.36, 4.5, 7.26], [1.37, 0.64, 7.26], [2.43, 9.01, 7.38], [2.42, 6.4, 7.38], [3.3, 1.21, 7.74], [3.3, 3.93, 7.73], [4.07, 5.76, 8.02], [4.07, 9.65, 8.02], [4.64, 2.57, 8.29], [5.16, 7.7, 8.56], [0.37, 0.75, 8.83], [0.37, 4.38, 8.82], [3.91, 9.51, 10.13], [3.91, 5.9, 10.13], [4.57, 2.57, 10.39], [4.96, 7.7, 10.59], [0.09, 4.53, 10.82], [0.09, 0.61, 10.82], [0.92, 9.05, 11.17], [0.92, 6.36, 11.17], [1.83, 1.22, 11.44], [1.83, 3.91, 11.44], [2.66, 5.75, 11.75], [2.66, 9.66, 11.75], [3.27, 2.57, 11.98], [3.65, 7.7, 12.13], [4.33, 0.76, 12.38], [4.33, 4.38, 12.38], [2.53, 9.52, 13.77], [2.53, 5.89, 13.77], [3.21, 2.57, 14.03], [3.6, 7.7, 14.18], [4.2, 4.52, 14.41], [4.2, 0.62, 14.41], [5.03, 9.05, 14.72], [5.03, 6.36, 14.72], [0.46, 1.22, 15.06], [0.46, 3.91, 15.06], [1.29, 5.75, 15.38], [1.29, 9.66, 15.38], [1.89, 2.57, 15.6], [2.28, 7.7, 15.75], [2.96, 0.76, 16.01], [2.96, 4.38, 16.01], [1.16, 9.52, 17.4], [1.16, 5.89, 17.4], [1.84, 2.57, 17.66], [2.23, 7.7, 17.8], [2.83, 4.52, 18.03], [2.83, 0.62, 18.03], [3.66, 9.05, 18.34], [3.66, 6.36, 18.34], [4.56, 1.22, 18.68], [4.56, 3.91, 18.68], [5.39, 5.75, 19.0], [5.39, 9.66, 19.0], [0.52, 2.57, 19.23], [0.91, 7.7, 19.37], [1.59, 0.76, 19.63], [1.59, 4.38, 19.63], [5.26, 9.52, 21.02], [5.26, 5.89, 21.02], [0.47, 2.57, 21.28], [0.86, 7.7, 21.42], [1.46, 4.52, 21.65], [1.46, 0.62, 21.65], [2.29, 9.05, 21.97], [2.29, 6.36, 21.97], [3.19, 1.22, 22.31], [3.19, 3.91, 22.31], [4.02, 5.75, 22.62], [4.02, 9.66, 22.62], [4.63, 2.57, 22.85], [5.01, 7.7, 23.0], [0.22, 0.76, 23.26], [0.22, 4.38, 23.26], [3.89, 9.52, 24.64], [3.89, 5.89, 24.64], [4.58, 2.57, 24.9], [4.96, 7.7, 25.05], [0.09, 4.52, 25.28], [0.09, 0.62, 25.28], [0.93, 9.05, 25.62], [0.91, 6.36, 25.58], [1.86, 1.21, 25.86], [1.81, 3.91, 25.94], [2.64, 5.72, 26.17], [2.66, 9.66, 26.19], [3.28, 2.52, 26.45], [3.63, 7.74, 26.63], [4.43, 0.81, 27.01], [4.29, 4.34, 26.87], [2.48, 9.67, 28.27], [2.5, 5.89, 28.19], [3.05, 2.47, 28.54], [3.56, 7.73, 28.63], [4.1, 4.5, 28.82], [4.16, 0.61, 29.05], [5.01, 9.07, 29.15], [4.95, 6.33, 29.14], [0.2, 1.08, 30.35], [0.37, 3.84, 29.32], [1.28, 5.85, 29.69], [1.37, 9.55, 29.8], [1.67, 2.59, 29.94], [2.03, 7.74, 30.05], [2.79, 0.6, 30.72], [2.76, 4.32, 30.37], [1.47, 0.78, 43.86], [0.1, 1.05, 42.52], [1.47, 7.44, 41.69], [0.1, 9.86, 41.31], [1.47, 8.78, 40.14], [0.1, 7.63, 39.12], [1.47, 10.24, 38.83], [0.1, 1.06, 37.7], [1.45, 7.34, 36.57], [0.1, 9.97, 36.24], [1.46, 8.85, 35.12], [0.1, 7.73, 33.92], [1.44, 0.02, 33.55], [0.03, 1.34, 32.64], [1.28, 5.78, 31.7], [1.47, 5.91, 43.86], [0.1, 6.19, 42.52], [1.47, 2.31, 41.69], [0.1, 4.72, 41.31], [1.47, 3.64, 40.14], [0.1, 2.49, 39.12], [1.47, 5.11, 38.83], [0.1, 6.2, 37.7], [1.48, 2.18, 36.7], [0.09, 4.75, 36.38], [1.41, 3.58, 35.35], [0.1, 2.41, 34.27], [1.48, 4.91, 33.85], [0.0, 6.05, 33.08], [1.53, 2.78, 32.01], [4.2, 0.78, 43.86], [2.84, 1.05, 42.52], [4.2, 7.44, 41.69], [2.84, 9.86, 41.31], [4.21, 8.78, 40.14], [2.84, 7.63, 39.12], [4.2, 10.24, 38.83], [2.84, 1.06, 37.7], [4.22, 7.34, 36.57], [2.84, 9.93, 36.21], [4.22, 8.82, 35.16], [2.84, 7.87, 34.15], [4.24, 0.01, 33.6], [2.88, 1.18, 32.62], [4.04, 5.98, 31.88], [4.2, 5.91, 43.86], [2.84, 6.19, 42.52], [4.2, 2.31, 41.69], [2.84, 4.72, 41.31], [4.21, 3.64, 40.14], [2.84, 2.49, 39.12], [4.2, 5.11, 38.83], [2.84, 6.2, 37.7], [4.18, 2.17, 36.72], [2.84, 4.69, 36.38], [4.27, 3.53, 35.39], [2.82, 2.61, 34.23], [4.19, 4.89, 33.94], [2.91, 4.37, 32.36], [4.14, 2.83, 32.11]], "relaxed_positions_A": [[0.02, 9.51, 6.54], [0.02, 5.9, 6.54], [0.72, 2.57, 6.84], [0.86, 7.7, 7.07], [1.36, 4.5, 7.26], [1.37, 0.64, 7.26], [2.43, 9.01, 7.38], [2.42, 6.4, 7.38], [3.3, 1.21, 7.74], [3.3, 3.93, 7.73], [4.07, 5.76, 8.02], [4.07, 9.65, 8.02], [4.64, 2.57, 8.29], [5.16, 7.7, 8.56], [0.37, 0.75, 8.83], [0.37, 4.38, 8.82], [3.91, 9.51, 10.13], [3.91, 5.9, 10.13], [4.57, 2.57, 10.39], [4.96, 7.7, 10.59], [0.09, 4.53, 10.82], [0.09, 0.61, 10.82], [0.92, 9.05, 11.17], [0.92, 6.36, 11.17], [1.83, 1.22, 11.44], [1.83, 3.91, 11.44], [2.66, 5.75, 11.75], [2.66, 9.66, 11.75], [3.27, 2.57, 11.98], [3.65, 7.7, 12.13], [4.33, 0.76, 12.38], [4.33, 4.38, 12.38], [2.53, 9.52, 13.77], [2.53, 5.89, 13.77], [3.21, 2.57, 14.03], [3.6, 7.7, 14.18], [4.2, 4.52, 14.41], [4.2, 0.62, 14.41], [5.03, 9.05, 14.72], [5.03, 6.36, 14.72], [0.46, 1.22, 15.06], [0.46, 3.91, 15.06], [1.29, 5.75, 15.38], [1.29, 9.66, 15.38], [1.89, 2.57, 15.6], [2.28, 7.7, 15.75], [2.96, 0.76, 16.01], [2.96, 4.38, 16.01], [1.16, 9.52, 17.4], [1.16, 5.89, 17.4], [1.84, 2.57, 17.66], [2.23, 7.7, 17.8], [2.83, 4.52, 18.03], [2.83, 0.62, 18.03], [3.66, 9.05, 18.34], [3.66, 6.36, 18.34], [4.56, 1.22, 18.68], [4.56, 3.91, 18.68], [5.39, 5.75, 19.0], [5.39, 9.66, 19.0], [0.52, 2.57, 19.23], [0.91, 7.7, 19.37], [1.59, 0.76, 19.63], [1.59, 4.38, 19.63], [5.26, 9.52, 21.02], [5.26, 5.89, 21.02], [0.47, 2.57, 21.28], [0.86, 7.7, 21.42], [1.46, 4.52, 21.65], [1.46, 0.62, 21.65], [2.29, 9.05, 21.97], [2.29, 6.36, 21.97], [3.19, 1.22, 22.31], [3.19, 3.91, 22.31], [4.02, 5.75, 22.62], [4.02, 9.66, 22.62], [4.63, 2.57, 22.85], [5.01, 7.7, 23.0], [0.22, 0.76, 23.26], [0.22, 4.38, 23.26], [3.89, 9.52, 24.64], [3.89, 5.89, 24.64], [4.58, 2.57, 24.9], [4.96, 7.7, 25.05], [0.09, 4.52, 25.28], [0.09, 0.62, 25.28], [0.92, 9.05, 25.61], [0.91, 6.36, 25.58], [1.85, 1.22, 25.87], [1.81, 3.91, 25.92], [2.64, 5.73, 26.19], [2.66, 9.67, 26.21], [3.27, 2.52, 26.47], [3.62, 7.74, 26.63], [4.38, 0.78, 26.97], [4.29, 4.35, 26.86], [2.46, 9.66, 28.25], [2.5, 5.88, 28.2], [3.08, 2.49, 28.53], [3.57, 7.74, 28.64], [4.13, 4.53, 28.84], [4.15, 0.65, 29.09], [4.99, 9.09, 29.16], [4.96, 6.34, 29.17], [0.2, 1.11, 30.27], [0.39, 3.86, 29.34], [1.3, 5.86, 29.73], [1.37, 9.55, 29.8], [1.7, 2.61, 29.98], [2.05, 7.74, 30.06], [2.77, 0.65, 30.67], [2.8, 4.33, 30.38], [1.46, 0.75, 43.93], [0.1, 1.03, 42.58], [1.46, 7.42, 41.75], [0.1, 9.84, 41.37], [1.47, 8.76, 40.2], [0.1, 7.61, 39.18], [1.46, 10.22, 38.89], [0.1, 1.04, 37.76], [1.44, 7.33, 36.63], [0.09, 9.97, 36.3], [1.48, 8.82, 35.19], [0.09, 7.7, 34.0], [1.43, -0.0, 33.65], [0.03, 1.32, 32.74], [1.31, 5.79, 31.73], [1.46, 5.89, 43.93], [0.1, 6.17, 42.58], [1.46, 2.29, 41.75], [0.1, 4.7, 41.37], [1.47, 3.62, 40.2], [0.1, 2.47, 39.18], [1.46, 5.09, 38.89], [0.1, 6.17, 37.76], [1.49, 2.19, 36.74], [0.09, 4.77, 36.38], [1.42, 3.56, 35.41], [0.1, 2.41, 34.33], [1.51, 4.88, 33.87], [0.03, 6.05, 33.12], [1.53, 2.78, 32.01], [4.2, 0.75, 43.93], [2.83, 1.03, 42.58], [4.2, 7.42, 41.75], [2.83, 9.84, 41.37], [4.2, 8.76, 40.2], [2.83, 7.61, 39.18], [4.2, 10.22, 38.89], [2.83, 1.04, 37.76], [4.22, 7.33, 36.63], [2.83, 9.94, 36.27], [4.18, 8.79, 35.23], [2.82, 7.83, 34.16], [4.23, -0.03, 33.67], [2.87, 1.17, 32.67], [4.08, 5.96, 31.91], [4.2, 5.89, 43.93], [2.83, 6.17, 42.58], [4.2, 2.29, 41.75], [2.83, 4.7, 41.37], [4.2, 3.62, 40.2], [2.83, 2.47, 39.18], [4.2, 5.09, 38.89], [2.83, 6.17, 37.76], [4.19, 2.17, 36.77], [2.83, 4.7, 36.43], [4.22, 3.52, 35.45], [2.82, 2.58, 34.22], [4.23, 4.85, 33.97], [2.94, 4.37, 32.4], [4.15, 2.84, 32.12]], "largest_force_eV_per_A": 0.069}, "notes_on_the_results": {"warnings": ["The Fermi level has reached r²SCAN's own conduction band, whose carriers hold it back, so the barriers are less sure. The edges are read just behind the relaxed atoms.", "The joined cell has rearranged, moving an atom of Ta in TaO₂ by 1.9 Å, and another search could end elsewhere."]}, "run_times": ["structure search with the learned potential PET-MAD and D3 (172 atoms): 422 s on 16 vCPUs (AMD EPYC).", "r²SCAN+rVV10 potentials and edges of a bulk crystal in our DFT code (16 atoms): 6 s on 16 vCPUs (AMD EPYC).", "HSE06 band edges of a bulk crystal in our DFT code (16 atoms): 13 s on 16 vCPUs (AMD EPYC).", "r²SCAN+rVV10 relaxation of a slab in our DFT code, 3 runs (60 to 172 atoms): 119 to 484 s each on 16 vCPUs (AMD EPYC).", "r²SCAN+rVV10 single point of a slab in our DFT code (172 atoms): 150 s on 60 vCPUs (Intel Xeon).", "r²SCAN+rVV10 single point of a slab in our DFT code, 2 runs (60 to 112 atoms): 39 to 154 s each on 16 vCPUs (AMD EPYC, Intel Xeon)."]}